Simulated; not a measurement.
{"formula": "CdAl2B28", "space_group": "P1", "property": "Bader charges", "method": {"name": "r²SCAN, with Bader's analysis of the density", "program": "our DFT code", "known_error": "In our tests on over 100 crystals, our DFT code's and VASP's mean charges of an element differed by 0.01 e in the median, and by about 0.3 e at most, in perchlorates, where our DFT code's match a calculation with all the electrons."}, "notes": ["Sites are numbered by element in the order of the structure's list, and are given only where an element's atoms differ by 0.05 e or more.", "A Bader charge is not an oxidation state: in a salt it's usually smaller, and in an alloy it also counts how the atoms share the space.", "Our own script averages the atoms' charges, and gives any maximum of the density on a bond between two like atoms of a non-metal or metalloid to those atoms."], "structure": {"cell": {"a": 7.191, "b": 7.194, "c": 10.969, "alpha": 102.58, "beta": 101.27, "gamma": 111.39}, "sites": [["Cd", "1a", 0.0003, -0.0018, -0.0022], ["Cd", "1a", 0.1972, 0.4737, 0.2733], ["Al", "1a", 0.5546, 0.1791, 0.6173], ["Al", "1a", 0.5804, 0.4687, 0.8862], ["Al", "1a", 0.6136, 0.7639, 0.1507], ["Al", "1a", 0.9358, 0.5231, 0.5787], ["B", "1a", 0.1918, 0.0953, 0.2741], ["B", "1a", 0.1915, 0.2524, 0.4332], ["B", "1a", 0.1929, 0.5961, 0.774], ["B", "1a", 0.1945, 0.7539, 0.9315], ["B", "1a", 0.2122, 0.1089, 0.5481], ["B", "1a", 0.2147, 0.3574, 0.7979], ["B", "1a", 0.2169, 0.6091, 0.0483], ["B", "1a", 0.2214, 0.8632, 0.2993], ["B", "1a", 0.2301, 0.3684, 0.9654], ["B", "1a", 0.2349, 0.8722, 0.4669], ["B", "1a", 0.3511, 0.1117, 0.4235], ["B", "1a", 0.3476, 0.6083, 0.9269], ["B", "1a", 0.3614, 0.2745, 0.7083], ["B", "1a", 0.3624, 0.6746, 0.6779], ["B", "1a", 0.3653, 0.5193, 0.5247], ["B", "1a", 0.3635, 0.7767, 0.2095], ["B", "1a", 0.3671, 0.0175, 0.0238], ["B", "1a", 0.3682, 0.1774, 0.1827], ["B", "1a", 0.399, 0.2844, 0.0499], ["B", "1a", 0.4028, 0.7885, 0.5505], ["B", "1a", 0.5021, 0.0147, 0.1796], ["B", "1a", 0.5051, 0.5139, 0.6772], ["B", "1a", 0.5544, 0.1866, 0.9677], ["B", "1a", 0.5579, 0.4389, 0.2189], ["B", "1a", 0.5644, 0.6764, 0.3109], ["B", "1a", 0.5578, 0.9371, 0.7199], ["B", "1a", 0.5618, 0.6937, 0.4697], ["B", "1a", 0.5624, 0.1738, 0.8078], ["B", "1a", 0.6179, 0.7814, 0.9593], ["B", "1a", 0.6216, 0.5228, 0.5495], ["B", "1a", 0.6267, 0.2852, 0.4592], ["B", "1a", 0.6229, 0.7679, 0.7983], ["B", "1a", 0.624, 0.0206, 0.0496], ["B", "1a", 0.6271, 0.2687, 0.2996], ["B", "1a", 0.6783, 0.4419, 0.0918], ["B", "1a", 0.6843, 0.9468, 0.5901], ["B", "1a", 0.7817, 0.1711, 0.2187], ["B", "1a", 0.7858, 0.6779, 0.7182], ["B", "1a", 0.8204, 0.1876, 0.5568], ["B", "1a", 0.8168, 0.4393, 0.2443], ["B", "1a", 0.8156, 0.2797, 0.0852], ["B", "1a", 0.8192, 0.7855, 0.5884], ["B", "1a", 0.821, 0.6818, 0.0599], ["B", "1a", 0.8178, 0.9422, 0.7446], ["B", "1a", 0.8327, 0.8489, 0.3457], ["B", "1a", 0.8329, 0.3508, 0.8401], ["B", "1a", 0.9499, 0.0877, 0.3033], ["B", "1a", 0.9559, 0.5927, 0.8023], ["B", "1a", 0.9634, 0.0981, 0.4696], ["B", "1a", 0.9674, 0.3479, 0.7213], ["B", "1a", 0.9681, 0.5976, 0.969], ["B", "1a", 0.9702, 0.8499, 0.2232], ["B", "1a", 0.9895, 0.2055, 0.8357], ["B", "1a", 0.9921, 0.7063, 0.3371], ["B", "1a", 0.9891, 0.3634, 0.9924], ["B", "1a", 0.9948, 0.8595, 0.4946]], "relaxed_in": "r²SCAN", "starting_structure": "a guess, made by putting other elements into another crystal's structure, and relaxing or resizing it with learned potentials"}, "values": {"mean_charges_e": {"Cd": 1.07, "Al": 2.41, "B": -0.21}, "charges_of_unlike_sites_e": {"Al1": 2.44, "Al2": 2.45, "Al3": 2.44, "Al4": 2.31, "B1": -0.1, "B2": -0.1, "B3": -0.29, "B4": -0.01, "B5": -0.15, "B6": -0.06, "B7": -0.09, "B8": 0.04, "B9": -0.09, "B10": -0.09, "B11": -0.33, "B12": -0.39, "B13": -0.66, "B14": -0.11, "B15": -0.05, "B16": -0.36, "B17": -0.09, "B18": -0.11, "B19": -0.09, "B20": -0.09, "B21": -0.29, "B22": -0.37, "B23": -0.05, "B24": -0.11, "B25": -0.36, "B26": -0.13, "B27": 0.03, "B28": -0.67, "B29": -0.8, "B30": -0.37, "B31": -0.61, "B32": -0.05, "B33": -0.15, "B34": 0.09, "B35": -0.44, "B36": -0.27, "B37": -0.08, "B38": -0.22, "B39": -0.56, "B40": -0.08, "B41": -0.12, "B42": -0.28, "B43": -0.82, "B44": -0.03, "B45": -0.29, "B46": -0.38, "B47": -0.08, "B48": -0.22, "B49": 0.1, "B50": -0.33, "B51": -0.08, "B52": -0.19, "B53": -0.05, "B54": -0.09, "B55": -0.12, "B56": -0.12}, "mean_basin_volumes_Å3": {"Cd": 14.1, "Al": 4.2, "B": 8.0}}, "ground_state": {"method": "r²SCAN", "program": "our DFT code", "energy_above_hull_meV_per_atom": 0, "magnetic_order": "none"}, "notes_on_the_results": {"notes": ["The remaining notes are on the crystal's structure and ground state.", "At its size, the gap in r²SCAN is typically 20 to 40% too narrow, by our tests, and can be under half the real one."]}, "run_times": {"this_property": ["Our DFT code, r²SCAN single point with Bader charges (62 atoms, 100 k-points): 91 s on 16 vCPUs (Intel Xeon)."]}}